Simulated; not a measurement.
{"formula": "MnPd3Cu2", "space_group": "P-3m1", "property": "Bader charges", "method": {"name": "r²SCAN, with Bader's analysis of the density", "program": "our DFT code", "known_error": "In our tests on over 100 crystals, our DFT code's and VASP's mean charges of an element differed by 0.01 e in the median, and by about 0.3 e at most, in perchlorates, where our DFT code's match a calculation with all the electrons."}, "notes": ["Sites are numbered by element in the order of the structure's list, and are given only where an element's atoms differ by 0.05 e or more.", "A Bader charge is not an oxidation state: in a salt it's usually smaller, and in an alloy it also counts how the atoms share the space.", "Our own script averages the atoms' charges, and gives any maximum of the density on a bond between two like atoms of a non-metal or metalloid to those atoms.", "Electrons between the atoms, as in an electride, count as an atom's unless the density has a maximum there.", "The remaining notes are on the crystal's structure and ground state.", "r²SCAN can give a metal moments that are too large, or that the real one lacks, and can choose the wrong order."], "caution": "The crystal's structure or ground state is in some doubt; see the notes after the results.", "structure": {"cell": {"a": 4.27, "c": 5.226}, "sites": [["Mn", "1a", 0, 0, 0], ["Pd", "1b", 0, 0, 0.5], ["Pd", "2d", "1/3", "2/3", 0.1746], ["Cu", "2d", "1/3", "2/3", 0.669]], "relaxed_in": "r²SCAN", "starting_structure": "a guess, made by putting other elements into another crystal's structure, and relaxing or resizing it with learned potentials"}, "values": {"mean_charges_e": {"Mn": 0.93, "Pd": -0.44, "Cu": 0.19}, "charges_of_unlike_sites_e": {"Pd1": -0.39, "Pd2": -0.46}, "mean_basin_volumes_Å3": {"Mn": 10.5, "Pd": 16.5, "Cu": 11.3}}, "ground_state": {"method": "r²SCAN", "program": "our DFT code", "energy_above_hull_meV_per_atom": 1, "magnetic_order": "ferromagnetic", "kind_of_order_is_decided_in_this_method": false}, "notes_on_the_results": {"notes": ["The remaining notes are on the crystal's structure and ground state.", "The magnetic order is undecided, since the lowest states are too close to rank with confidence."]}, "run_times": {"this_property": ["Our DFT code, r²SCAN single point with Bader charges (6 atoms, 1,152 k-points, spin-polarised): 49 s on 4 vCPUs (AMD EPYC)."]}}